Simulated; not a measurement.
{"material": "Pmc2₁ AlGaN₂(100) [wurtzite (11-20)] on Cmcm MgTi₂O₅(110)", "family": "junctions of semiconductors and insulators", "design": {"substrate": "MgTi2O5", "film": "AlGaN2", "fit": 1}, "method": "One abrupt interface between two stoichiometric slabs in vacuum, at 0 K, with the film strained to the substrate. Indices are on the axes of each space group's standard setting. Each crystal was relaxed beforehand in r²SCAN+rVV10 in VASP. The learned potential PET-MAD ranked its faces and endings, and with D3 chose the arrangement, and but for magnetic metals and some other magnets set the film's thinning and inner displacements and each slab's far face, which DFT holds as they are. r²SCAN+rVV10 in our DFT code (PAW, 480 eV, dipole correction) relaxed up to 6 Å on each side of the interface, and the same atoms of each slab alone, for up to three pairs of endings. The values are those of the pair with the highest work of separation less the cost of its two cuts, which is the potential's less what the bare slabs gain in DFT. Band edges are those of the unstrained bulk crystals in HSE06, plus any spin–orbit shift from r²SCAN in VASP, lined up by the atoms' potentials in each slab's middle, and followed to the interface along any field there.", "check_against_measurements": {"summary": "The valence offsets were compared with published measurements on 103 pairs, whatever face was measured, and the conduction offsets on 40, many of them derived from measured gaps. They were 0.91 and 0.93 eV off (root mean square). Half of the valence offsets were within 0.38 eV, but 19 missed by over 1 eV, and the worst by 3.9 eV. Sorted afterwards, those with a face that is said to be made neutral by a partly filled plane, or with a warning of a field, did no better than predicting no change, and those with a gap of over 6 eV were about 1.2 eV off. The work and the dipole are unchecked. About a fifth of the library was added after this comparison: most of its magnets, ordered alloys and semimetals, every crystal of over 24 atoms, and those with Pr, Nd or a noble gas.", "properties": {"valence offset": {"bar": "missed, with a mean error in a change of 0.92 eV, against a bar of 0.35 and 1.76 for predicting no change", "least_change_taken_as_resolved": "0.95 eV"}, "conduction offset": {"bar": "missed, with a mean error in a change of 0.70 eV, against a bar of 0.35 and 1.42 for predicting no change", "least_change_taken_as_resolved": "0.95 eV"}}}, "known_limit": "Our DFT code often warns that a k-mesh, which is shifted off Γ, lacks the crystal's symmetry. For 107 bulk crystals with that warning, the HSE06 gaps were within 0.1 eV of VASP's. Its effect on the slabs is untested.", "warnings": ["Under this face, AlGaN₂'s ordered cell has planes with unlike shares of Ga and Al, where a random alloy's are alike. So its bare levels and the values belong to this ordering and ending, and needn't be the alloy's.", "AlGaN₂ is a small ordered cell, which stands for a crystal whose mixed atoms are usually disordered. Its gap and band edges may differ from a random one's by a few tenths of an eV.", "Nothing tests how far the two crystals would react in time, or whether this interface could be grown. Other faces, endings or oxygen contents can give very different values."], "substrate": {"formula": "MgTi2O5", "space_group": "Cmcm", "lattice_lengths_A": [3.732, 9.705, 9.969], "face": "(110)", "cells_in_the_ending": 1, "outer_planes_before_relaxing": "O₂, MgTi₂O at 0.5 Å, O₂ at 0.9 Å, O₂ at 1.3 Å", "on_the_relaxed_bare_face": "each element's outermost atom lies at a depth of 0.0 Å for O, 0.4 Å for Mg and 0.7 Å for Ti", "hse06_gap_eV": 4.45, "r2scan_rvv10_gap_without_spin_orbit_coupling_eV": 3.23, "spin_orbit_coupling_included": false, "bare_ionisation_energy_eV": 7.73, "bare_electron_affinity_eV": 3.28}, "film": {"formula": "AlGaN2", "space_group": "Pmc2_1", "lattice_lengths_A": [3.141, 5.435, 5.088], "face": "(100)", "cells_in_the_ending": 1, "outer_planes_before_relaxing": "Al₂N₂, Ga₂N₂ at 1.6 Å", "on_the_relaxed_bare_face": "each element's outermost atom lies at a depth of 0.0 Å for N, 0.2 Å for Al and 1.6 Å for Ga", "note": "The lattice lengths are the unstrained crystal's, and the bare levels the strained film's.", "hse06_gap_eV": 4.39, "r2scan_rvv10_gap_without_spin_orbit_coupling_eV": 3.55, "spin_orbit_coupling_included": true, "bare_ionisation_energy_eV": 6.57, "bare_electron_affinity_eV": 2.18}, "fit": "2 cells of AlGaN₂(100) on 1 of MgTi₂O₅(110), with [010] along [1-10], in 51.8 Å² and 192 atoms; the film is strained by −2.0% and −4.3% in the plane and +2.5% along its normal", "values": {"valence_offset_eV": 1.92, "conduction_offset_eV": 1.86, "work_of_separation_J_per_m2": 2.2, "shortest_distance_across_A": 1.81, "interface_dipole_eV": 0.77, "alignment": "staggered (type II), with the lower conduction edge in MgTi₂O₅ and the higher valence edge in AlGaN₂"}, "standard_errors": {}, "definitions": {"valence_offset_eV": "The film's valence edge less the substrate's.", "conduction_offset_eV": "The film's conduction edge less the substrate's.", "work_of_separation_J_per_m2": "The energy to part the interface into two relaxed slabs, with the film still strained.", "shortest_distance_across_A": "The shortest distance between an atom of the substrate and one of the film.", "interface_dipole_eV": "How far joining raises the film's levels against the substrate's, from where a common vacuum level puts them."}, "search": ["the learned potential PET-MAD, with D3's dispersion, relaxed 32 placings of 2 pairs of endings, and has a work of separation of 2.29 J/m² for this one", "MgTi₂O₅ ends, before relaxing and in one cell of its face, in O₂, MgTi₂O at 0.5 Å, O₂ at 0.9 Å, O₂ at 1.3 Å", "AlGaN₂ ends, before relaxing and in one cell of its face, in Al₂N₂, Ga₂N₂ at 1.6 Å", "AlGaN₂'s indices are on its ordered cell's axes, and its (100) is the (11-20) face of its parent wurtzite"], "other_endings": ["in the same DFT with AlGaN₂ ending in Ga₂N₂, Al₂N₂ at 1.6 Å, which ranks 0.51 J/m² behind: valence offset +1.42 eV, conduction offset +1.36 eV, dipole +0.52 eV and work of separation 1.68 J/m², with a bare ionisation energy of 6.82 eV for AlGaN₂ and Ga–O nearest across (its joined cell's furthest atom, of O, moved 0.57 Å)"], "bonding": "shortest distance across 1.81 Å (Al–O, the film's atom first); contacts within 1.17 times their covalent radii and 0.7 Å of both atoms' shortest: Al–O 7.7 per nm² at 1.81–1.88 Å, N–Ti 3.9 per nm² at 1.97–2.10 Å, N–Mg 1.9 per nm² at 2.23 Å", "structure": {"cell_A": [[5.199, 0.0, 0.0], [0.0, 9.969, 0.0], [0.0, 0.0, 51.84]], "symbols": "O O O Mg Ti Ti O O O O Ti Ti Mg O O O O O O Mg Ti Ti O O O O Ti Ti Mg O O O O O O Mg Ti Ti O O O O Ti Ti Mg O O O O O O Mg Ti Ti O O O O Ti Ti Mg O O O O O O Mg Ti Ti O O O O Ti Ti Mg O O O O O O Mg Ti Ti O O O O Ti Ti Mg O O O Ga Ga N N Al Al N N Ga Ga N N Al Al N N Ga Ga N N Al Al N N Ga Ga N N Al Al N N Ga Ga N N Al Al N N Ga Ga N N Al Al N N Ga Ga N N Al Al N N Ga Ga N N Al Al N N Ga Ga N N Al Al N N Ga Ga N N Al Al N N Ga Ga N N Al Al N N Ga Ga N N Al Al N N", "substrate_atoms": 96, "positions_from_the_learned_potential_A": [[4.05, 9.41, 6.6], [4.04, 5.54, 6.6], [4.89, 2.49, 6.82], [4.97, 7.48, 7.0], [0.21, 4.3, 7.28], [0.21, 0.69, 7.28], [1.19, 8.85, 7.26], [1.19, 6.1, 7.26], [1.95, 1.11, 7.8], [1.95, 3.88, 7.8], [2.77, 5.63, 7.98], [2.77, 9.32, 7.99], [3.24, 2.49, 8.34], [3.5, 7.48, 8.38], [4.42, 0.7, 8.79], [4.42, 4.29, 8.79], [2.53, 9.38, 10.01], [2.53, 5.58, 10.01], [3.37, 2.49, 10.38], [3.56, 7.48, 10.41], [4.14, 4.32, 10.72], [4.14, 0.66, 10.72], [4.94, 8.84, 10.96], [4.94, 6.11, 10.95], [0.56, 1.13, 11.35], [0.56, 3.86, 11.35], [1.36, 5.65, 11.59], [1.36, 9.3, 11.59], [1.94, 2.49, 11.81], [2.13, 7.48, 11.88], [3.0, 0.62, 12.21], [3.0, 4.36, 12.21], [1.18, 9.35, 13.51], [1.18, 5.61, 13.51], [2.04, 2.49, 13.84], [2.24, 7.48, 13.92], [2.81, 4.32, 14.14], [2.81, 0.67, 14.14], [3.59, 8.84, 14.44], [3.59, 6.12, 14.44], [4.44, 1.13, 14.77], [4.44, 3.85, 14.77], [0.03, 5.65, 15.07], [0.03, 9.3, 15.07], [0.6, 2.49, 15.29], [0.79, 7.48, 15.36], [1.66, 0.62, 15.7], [1.66, 4.36, 15.7], [5.04, 9.35, 16.99], [5.04, 5.61, 16.99], [0.7, 2.49, 17.33], [0.9, 7.48, 17.4], [1.47, 4.32, 17.62], [1.47, 0.67, 17.62], [2.25, 8.84, 17.92], [2.25, 6.12, 17.92], [3.1, 1.13, 18.25], [3.1, 3.85, 18.25], [3.89, 5.65, 18.55], [3.89, 9.3, 18.55], [4.46, 2.49, 18.77], [4.65, 7.48, 18.85], [0.32, 0.62, 19.18], [0.32, 4.36, 19.18], [3.7, 9.35, 20.48], [3.7, 5.61, 20.48], [4.56, 2.49, 20.81], [4.76, 7.48, 20.89], [0.13, 4.31, 21.07], [0.14, 0.66, 21.09], [0.92, 8.83, 21.43], [0.91, 6.11, 21.41], [1.76, 1.12, 21.75], [1.73, 3.86, 21.78], [2.52, 5.68, 22.06], [2.54, 9.29, 22.06], [3.1, 2.48, 22.26], [3.34, 7.49, 22.3], [4.2, 0.62, 22.66], [4.11, 4.33, 22.6], [2.46, 9.31, 24.01], [2.4, 5.77, 23.98], [3.34, 2.38, 24.34], [3.6, 7.49, 24.33], [4.14, 4.35, 24.46], [3.98, 0.54, 24.54], [4.99, 8.95, 24.68], [4.89, 6.04, 24.69], [0.52, 1.27, 25.7], [0.59, 3.77, 24.97], [1.27, 5.48, 25.56], [1.19, 9.3, 25.87], [2.15, 2.56, 25.87], [1.32, 7.38, 26.23], [2.97, 0.03, 26.26], [2.96, 4.5, 26.05], [1.29, 4.09, 45.05], [2.76, 1.6, 45.05], [1.05, 2.29, 45.24], [2.99, 9.77, 45.24], [0.28, 1.73, 43.65], [3.77, 4.22, 43.65], [0.29, 9.84, 43.62], [3.75, 2.36, 43.62], [1.14, 4.21, 41.99], [2.9, 1.72, 41.99], [1.07, 2.28, 42.02], [2.97, 9.76, 42.02], [0.29, 1.73, 40.4], [3.75, 4.22, 40.4], [0.29, 9.83, 40.4], [3.75, 2.36, 40.4], [1.13, 4.21, 38.8], [2.91, 1.73, 38.8], [1.08, 2.28, 38.8], [2.96, 9.77, 38.8], [0.3, 1.72, 37.19], [3.75, 4.23, 37.19], [0.29, 9.83, 37.19], [3.76, 2.36, 37.19], [1.13, 4.21, 35.58], [2.91, 1.73, 35.58], [1.08, 2.28, 35.58], [2.96, 9.77, 35.58], [0.3, 1.72, 33.97], [3.75, 4.23, 33.97], [0.29, 9.83, 33.97], [3.76, 2.36, 33.97], [1.14, 4.21, 32.35], [2.9, 1.73, 32.35], [1.07, 2.29, 32.34], [2.96, 9.77, 32.38], [0.27, 1.76, 30.71], [3.75, 4.22, 30.75], [0.29, 9.86, 30.79], [3.72, 2.36, 30.74], [1.16, 4.24, 29.05], [2.86, 1.76, 29.1], [1.0, 2.28, 29.01], [2.97, 9.8, 29.21], [0.05, 1.54, 27.5], [3.87, 4.26, 27.59], [0.33, 9.65, 27.61], [3.66, 2.41, 27.51], [1.29, 9.08, 45.05], [2.76, 6.59, 45.05], [1.05, 7.27, 45.24], [2.99, 4.78, 45.24], [0.28, 6.71, 43.65], [3.77, 9.2, 43.65], [0.29, 4.85, 43.62], [3.75, 7.35, 43.62], [1.14, 9.2, 41.99], [2.9, 6.71, 41.99], [1.07, 7.27, 42.02], [2.97, 4.78, 42.02], [0.29, 6.71, 40.4], [3.75, 9.21, 40.4], [0.29, 4.85, 40.4], [3.75, 7.34, 40.4], [1.13, 9.2, 38.8], [2.91, 6.72, 38.8], [1.08, 7.26, 38.8], [2.96, 4.79, 38.8], [0.3, 6.71, 37.19], [3.75, 9.21, 37.19], [0.29, 4.84, 37.19], [3.76, 7.35, 37.19], [1.13, 9.2, 35.58], [2.91, 6.72, 35.58], [1.08, 7.26, 35.58], [2.96, 4.79, 35.58], [0.3, 6.71, 33.97], [3.75, 9.21, 33.97], [0.29, 4.84, 33.97], [3.76, 7.35, 33.97], [1.14, 9.2, 32.37], [2.92, 6.71, 32.37], [1.1, 7.27, 32.39], [2.97, 4.78, 32.36], [0.31, 6.68, 30.8], [3.77, 9.2, 30.79], [0.31, 4.81, 30.72], [3.78, 7.34, 30.79], [1.18, 9.18, 29.26], [2.96, 6.71, 29.15], [1.15, 7.28, 29.27], [2.99, 4.78, 29.15], [0.3, 6.87, 27.68], [3.73, 9.12, 27.66], [0.4, 5.0, 27.42], [3.78, 7.34, 27.59]], "relaxed_positions_A": [[4.05, 9.41, 6.6], [4.04, 5.54, 6.6], [4.89, 2.49, 6.82], [4.97, 7.48, 7.0], [0.21, 4.3, 7.28], [0.21, 0.69, 7.28], [1.19, 8.85, 7.26], [1.19, 6.1, 7.26], [1.95, 1.11, 7.8], [1.95, 3.88, 7.8], [2.77, 5.63, 7.98], [2.77, 9.32, 7.99], [3.24, 2.49, 8.34], [3.5, 7.48, 8.38], [4.42, 0.7, 8.79], [4.42, 4.29, 8.79], [2.53, 9.38, 10.01], [2.53, 5.58, 10.01], [3.37, 2.49, 10.38], [3.56, 7.48, 10.41], [4.14, 4.32, 10.72], [4.14, 0.66, 10.72], [4.94, 8.84, 10.96], [4.94, 6.11, 10.95], [0.56, 1.13, 11.35], [0.56, 3.86, 11.35], [1.36, 5.65, 11.59], [1.36, 9.3, 11.59], [1.94, 2.49, 11.81], [2.13, 7.48, 11.88], [3.0, 0.62, 12.21], [3.0, 4.36, 12.21], [1.18, 9.35, 13.51], [1.18, 5.61, 13.51], [2.04, 2.49, 13.84], [2.24, 7.48, 13.92], [2.81, 4.32, 14.14], [2.81, 0.67, 14.14], [3.59, 8.84, 14.44], [3.59, 6.12, 14.44], [4.44, 1.13, 14.77], [4.44, 3.85, 14.77], [0.03, 5.65, 15.07], [0.03, 9.3, 15.07], [0.6, 2.49, 15.29], [0.79, 7.48, 15.36], [1.66, 0.62, 15.7], [1.66, 4.36, 15.7], [5.04, 9.35, 16.99], [5.04, 5.61, 16.99], [0.7, 2.49, 17.33], [0.9, 7.48, 17.4], [1.47, 4.32, 17.62], [1.47, 0.67, 17.62], [2.25, 8.84, 17.92], [2.25, 6.12, 17.92], [3.1, 1.13, 18.25], [3.1, 3.85, 18.25], [3.89, 5.65, 18.55], [3.89, 9.3, 18.55], [4.46, 2.49, 18.77], [4.65, 7.48, 18.85], [0.32, 0.62, 19.18], [0.32, 4.36, 19.18], [3.7, 9.35, 20.48], [3.7, 5.61, 20.48], [4.56, 2.49, 20.81], [4.76, 7.48, 20.89], [0.13, 4.31, 21.08], [0.14, 0.66, 21.1], [0.92, 8.83, 21.42], [0.91, 6.11, 21.41], [1.76, 1.12, 21.75], [1.73, 3.86, 21.79], [2.53, 5.67, 22.06], [2.54, 9.29, 22.05], [3.11, 2.48, 22.28], [3.34, 7.49, 22.3], [4.2, 0.63, 22.66], [4.12, 4.33, 22.61], [2.46, 9.32, 24.0], [2.4, 5.77, 23.98], [3.34, 2.38, 24.35], [3.62, 7.5, 24.31], [4.14, 4.35, 24.48], [3.96, 0.54, 24.56], [5.0, 8.96, 24.67], [4.89, 6.05, 24.7], [0.52, 1.27, 25.71], [0.59, 3.78, 24.98], [1.26, 5.5, 25.57], [1.18, 9.3, 25.88], [2.13, 2.59, 25.87], [1.31, 7.39, 26.26], [2.97, -0.01, 26.26], [2.97, 4.51, 26.05], [1.29, 4.09, 45.08], [2.76, 1.6, 45.08], [1.06, 2.29, 45.26], [2.99, 9.77, 45.26], [0.28, 1.73, 43.68], [3.77, 4.22, 43.67], [0.3, 9.84, 43.65], [3.75, 2.36, 43.65], [1.14, 4.21, 42.02], [2.91, 1.72, 42.02], [1.07, 2.28, 42.05], [2.98, 9.76, 42.05], [0.3, 1.73, 40.43], [3.75, 4.22, 40.43], [0.29, 9.83, 40.43], [3.76, 2.36, 40.43], [1.14, 4.21, 38.83], [2.92, 1.73, 38.83], [1.09, 2.28, 38.83], [2.96, 9.77, 38.83], [0.3, 1.72, 37.22], [3.75, 4.23, 37.22], [0.3, 9.83, 37.22], [3.76, 2.36, 37.22], [1.14, 4.21, 35.61], [2.92, 1.73, 35.61], [1.09, 2.28, 35.61], [2.96, 9.77, 35.61], [0.3, 1.72, 34.0], [3.75, 4.23, 34.0], [0.3, 9.83, 34.0], [3.76, 2.36, 34.0], [1.15, 4.21, 32.38], [2.91, 1.73, 32.38], [1.07, 2.28, 32.36], [2.97, 9.77, 32.4], [0.27, 1.76, 30.73], [3.76, 4.22, 30.77], [0.3, 9.87, 30.8], [3.72, 2.36, 30.76], [1.17, 4.24, 29.07], [2.86, 1.75, 29.12], [1.0, 2.28, 29.02], [2.97, 9.79, 29.22], [0.04, 1.54, 27.51], [3.87, 4.25, 27.6], [0.32, 9.66, 27.62], [3.65, 2.41, 27.51], [1.29, 9.08, 45.08], [2.76, 6.59, 45.08], [1.06, 7.27, 45.26], [2.99, 4.78, 45.26], [0.28, 6.71, 43.68], [3.77, 9.2, 43.67], [0.3, 4.85, 43.65], [3.75, 7.35, 43.65], [1.14, 9.2, 42.02], [2.91, 6.71, 42.02], [1.07, 7.27, 42.05], [2.98, 4.78, 42.05], [0.3, 6.71, 40.43], [3.75, 9.21, 40.43], [0.29, 4.85, 40.43], [3.76, 7.34, 40.43], [1.14, 9.2, 38.83], [2.92, 6.72, 38.83], [1.09, 7.26, 38.83], [2.96, 4.79, 38.83], [0.3, 6.71, 37.22], [3.75, 9.21, 37.22], [0.3, 4.84, 37.22], [3.76, 7.35, 37.22], [1.14, 9.2, 35.61], [2.92, 6.72, 35.61], [1.09, 7.26, 35.61], [2.96, 4.79, 35.61], [0.3, 6.71, 34.0], [3.75, 9.21, 34.0], [0.3, 4.84, 34.0], [3.76, 7.35, 34.0], [1.14, 9.2, 32.4], [2.93, 6.71, 32.39], [1.1, 7.27, 32.41], [2.98, 4.78, 32.38], [0.31, 6.68, 30.82], [3.77, 9.21, 30.81], [0.32, 4.82, 30.74], [3.79, 7.34, 30.81], [1.18, 9.17, 29.27], [2.96, 6.71, 29.16], [1.14, 7.27, 29.29], [3.01, 4.78, 29.16], [0.29, 6.86, 27.71], [3.73, 9.11, 27.67], [0.42, 5.0, 27.43], [3.77, 7.33, 27.59]], "largest_force_eV_per_A": 0.021}, "run_times": ["structure search with the learned potential PET-MAD and D3 (192 atoms): 478 s on 16 vCPUs (AMD EPYC).", "r²SCAN+rVV10 potentials and edges of a bulk crystal in our DFT code, 2 runs (8 to 16 atoms): 5 to 15 s each on 16 vCPUs (AMD EPYC, Intel Xeon).", "HSE06 band edges of a bulk crystal in our DFT code, 2 runs (8 to 16 atoms): 7 to 21 s each on 16 vCPUs (AMD EPYC, Intel Xeon).", "r²SCAN+rVV10 relaxation of a slab in our DFT code, 5 runs (96 to 192 atoms): 49 to 610 s each on 16 vCPUs (AMD EPYC).", "r²SCAN+rVV10 single point of a slab in our DFT code, 5 runs (96 to 192 atoms): 23 to 248 s each on 16 vCPUs (AMD EPYC)."]}